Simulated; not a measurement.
{"property": "how strain changes a point defect's energies", "host": "monoclinic ZrO2", "formula": "ZrO2", "defect": "Ca on a site of Zr paired with a vacancy of O", "symbol": "Ca_Zr–v_O", "method": "Plane-wave PAW DFT, in a supercell of 144 sites with one k-point away from Γ, Gaussian smearing of 0.01 eV and no symmetry, at 0 K and without vibrations, dispersion or spin–orbit coupling. Each charge starts from its own lowest site, structure and spin, which a search of many sites, rebonded shapes and random moves had found in r²SCAN and HSE06, without strain and with an older build. HSE06 relaxed the atoms to 0.005 eV/Å without strain, and to 0.01 at each strain of the series. DD-r²SCAN and r²SCAN each moved the atoms again, without strain. Each method has its own lattice and elastic constants, and its cutoff's middle is 510 eV in HSE06, 570 eV in DD-r²SCAN and 570 eV in r²SCAN. DD-r²SCAN is a dielectric-dependent global hybrid on r²SCAN, whose 20.6% of exact exchange is the inverse of r²SCAN's optical permittivity. Each relaxed cell was searched for lower electronic states, with an open shell's net spin held. A strained one starts from the unstrained structure and magnetic order, so another form may come lower under strain. Dipoles come from the stress less the perfect supercell's, averaged over the defect's own symmetry. Charged formation energies have Kumagai and Oba's correction, with r²SCAN's static permittivity and its slope in the strain. Their dipoles take the band edge's own slope, in place of the program's estimated offset.", "known_error": "Against measurements, and as a share of their mean size, HSE06 missed the volumes of 12 dopants in Si, Ge, GaAs and diamond by 20% on average, the pressure shifts of 16 levels in Si, Ge, GaAs and InP by 19%, and the traceless dipoles of 6 defects in Si and diamond by 26%, with every clear sign right. Most of those levels' shifts are largely the band's own. No other host was checked, and so no oxide or nitride.", "definitions": "Strain and stress are positive in tension. The conventional cell's a lies along x and its b in the plane of x and y, and tensors are listed as xx, yy, zz, yz, xz and xy. The elastic dipole is minus the formation energy's slope in the strain, with the atoms' chemical potentials fixed. The relaxation volume is that energy's slope in the pressure, where 1 Å³ is 6.24 meV/GPa. It's the crystal's change of volume at a fixed number of sites. An atom's listed neighbours are only its nearest, and may leave out bonds that are over about a tenth longer. So these volumes and the series leave out the new site that a vacancy's atom may take elsewhere, which its formation volume and enthalpy would include. A charged defect's values depend on where its electrons go, and have the Fermi level tied to the valence band's top unless they name the conduction band. Where a strain splits either edge, dipoles and slopes take its mean, while the series takes the highest valence state and the lowest conduction one. Under biaxial strain the crystal is a film on the named plane with a free face, and under uniaxial stress a bar along the named direction with free sides, both by linear elasticity. The values hold only for the printed form and its copies under the host's symmetry. Any form on an unlike site or along an unlike bond wasn't strained, though it can lie close in energy and have slopes of the other sign.", "notes": ["By the search it can also take the charge +2, at which it wasn't strained.", "All the methods share a supercell and k-point that needn't have the host's symmetry. Where an unpaired electron has nearly equal orbitals to choose from, that can pick one or turn the dipole."], "host_crystal": {"space_group": "P2_1/c", "a_b_c_Å": {"HSE06": [5.15, 5.197, 5.323], "DD-r²SCAN": [5.135, 5.199, 5.305], "r²SCAN": [5.153, 5.225, 5.33]}, "β_in_HSE06_degrees": 99.6, "volume_per_atom_Å3": {"HSE06": 11.71, "DD-r²SCAN": 11.65, "r²SCAN": 11.8}, "bulk_modulus_GPa": {"HSE06": 203, "DD-r²SCAN": 185, "r²SCAN": 176}, "elastic_constants_in_HSE06_GPa": {"C11": 344, "C12": 177, "C13": 107, "C15": 45, "C22": 393, "C23": 170, "C25": -6, "C33": 293, "C35": 1, "C44": 87, "C46": -10, "C55": 92, "C66": 130}, "band_gap_eV": {"HSE06": 5.3, "DD-r²SCAN": 6.02, "r²SCAN": 4.15}, "gap_under_pressure_meV_per_GPa": {"HSE06": -3.6, "DD-r²SCAN": 1.9, "r²SCAN": 0.8}, "dipole_to_add_per_unit_charge_for_the_conduction_band_in_HSE06_eV": [0.1, 3.7, -3.5, 0.0, -2.1, 0.0]}, "states": [{"charge": 0, "net_spin_μB": 0, "structure_in_HSE06": {"point_group_within_0.1_Å": "1", "in_words": "One Ca has 6 O at 2.20 to 2.34 Å, and lies on a site of Zr, which in the perfect crystal has 7 neighbours at a mean 2.15 Å. A site of O, which in the perfect crystal has 3 neighbours at a mean 2.08 Å, is empty, with 1 Ca at 2.10 Å and 2 Zr at 2.28 to 2.33 Å from its middle. The host's other largest moves are O by 0.40 Å.", "nearest_atoms_Å": ["Ca 0.90 -0.52 0.16", "O -2.84 0.95 -0.95", "O -0.45 -2.08 0.93", "O 1.60 1.01 1.63", "O 0.00 -1.22 -1.81", "Zr -2.20 2.21 0.66", "O 2.50 -1.74 -0.95", "O 2.03 -1.67 1.85", "O 2.02 1.08 -1.12", "Zr -1.66 -0.25 -2.23"]}, "Bader_charges_and_volumes_in_HSE06": "Ca +1.59 e and 11.7 Å³; the perfect host's O -1.36 e and 12.7 Å³; the perfect host's Zr +2.73 e and 9.8 Å³", "elastic_dipole_eV": {"HSE06": [6.8, 6.7, 5.2, 0.4, 0.2, 0.2], "DD-r²SCAN": [7.1, 6.6, 5.6, 0.3, 0.2, 0.3], "r²SCAN": [6.7, 6.3, 5.1, 0.3, 0.3, 0.2]}, "relaxation_volume_Å3": {"HSE06": 4.7, "DD-r²SCAN": 5.4, "r²SCAN": 5.2}, "slopes_of_the_formation_energy": {"meV_per_%_of_biaxial_strain": {"(0 0 1)": {"HSE06": -85, "DD-r²SCAN": -79, "r²SCAN": -77}}, "meV_per_%_of_strain_under_uniaxial_stress": {"[1 0 0]": {"HSE06": -33, "DD-r²SCAN": -38, "r²SCAN": -36}}}}, {"charge": -1, "net_spin_μB": 1, "structure_in_HSE06": {"point_group_within_0.04_Å": "1", "in_words": "One Ca has 6 O at 2.18 to 2.35 Å, and lies on a site of Zr, which in the perfect crystal has 7 neighbours at a mean 2.15 Å. A site of O, which in the perfect crystal has 3 neighbours at a mean 2.08 Å, is empty, with 1 Ca at 2.08 Å and 2 Zr at 2.15 to 2.23 Å from its middle. The largest moments, in μB, are 0.35 on Zr, 0.28 on Zr and 0.11 on Ca.", "nearest_atoms_Å": ["Ca 0.60 0.78 -0.35", "Zr -2.39 -1.91 0.06", "O -1.29 1.83 -0.68", "Zr 0.18 -1.48 2.33", "O 1.34 2.31 1.15", "O -0.27 -0.07 -2.28", "O 1.68 -0.39 1.35", "O 1.79 2.36 -1.61", "O 2.27 -0.45 -1.43"]}, "Bader_charges_and_volumes_in_HSE06": "Ca +1.57 e and 11.5 Å³", "elastic_dipole_eV": {"HSE06": [10.1, 4.5, 3.8, 0.3, 1.5, 0.7], "DD-r²SCAN": [11.1, 4.1, 5.9, 0.3, 1.1, 0.6], "r²SCAN": [10.5, 3.8, 5.5, 0.3, 1.2, 0.6]}, "relaxation_volume_Å3": {"HSE06": 4.8, "DD-r²SCAN": 6.8, "r²SCAN": 6.6}, "relaxation_volume_with_the_Fermi_level_at_the_conduction_band_Å3": {"HSE06": 5.4, "DD-r²SCAN": 6.5, "r²SCAN": 6.5}, "slopes_of_the_formation_energy": {"meV_per_%_of_biaxial_strain": {"(0 0 1)": {"HSE06": -103, "DD-r²SCAN": -89, "r²SCAN": -84}}, "meV_per_%_of_strain_under_uniaxial_stress": {"[1 0 0]": {"HSE06": -70, "DD-r²SCAN": -85, "r²SCAN": -79}}}}, {"charge": -2, "net_spin_μB": 0, "structure_in_HSE06": {"point_group_within_0.1_Å": "1", "in_words": "One Ca has 6 O at 2.19 to 2.42 Å, and lies on a site of Zr, which in the perfect crystal has 7 neighbours at a mean 2.15 Å. A site of O, which in the perfect crystal has 3 neighbours at a mean 2.08 Å, is empty, with 1 Ca at 2.01 Å and 2 Zr at 2.03 to 2.15 Å from its middle.", "nearest_atoms_Å": ["Ca 0.57 0.76 -0.33", "Zr -2.27 -1.83 0.08", "Zr 0.16 -1.42 2.25", "O -1.25 1.91 -0.72", "O 1.35 2.33 1.14", "O -0.22 0.00 -2.34", "O 1.77 -0.36 1.35", "O 2.29 -0.43 -1.45", "O 1.81 2.38 -1.62"]}, "Bader_charges_and_volumes_in_HSE06": "Ca +1.54 e and 11.5 Å³", "elastic_dipole_eV": {"HSE06": [13.4, 6.3, 3.2, 0.4, 1.4, 0.6], "DD-r²SCAN": [14.8, 6.1, 6.1, 0.4, 0.9, 0.5], "r²SCAN": [13.9, 5.7, 5.4, 0.4, 1.1, 0.5]}, "relaxation_volume_Å3": {"HSE06": 5.9, "DD-r²SCAN": 8.4, "r²SCAN": 8.0}, "relaxation_volume_with_the_Fermi_level_at_the_conduction_band_Å3": {"HSE06": 7.0, "DD-r²SCAN": 7.7, "r²SCAN": 7.7}, "slopes_of_the_formation_energy": {"meV_per_%_of_biaxial_strain": {"(0 0 1)": {"HSE06": -160, "DD-r²SCAN": -145, "r²SCAN": -137}}, "meV_per_%_of_strain_under_uniaxial_stress": {"[1 0 0]": {"HSE06": -98, "DD-r²SCAN": -115, "r²SCAN": -106}}}}], "levels": [{"transition": "(0/-1)", "notes": ["These charges' lowest forms are different centres, on unlike sites, along unlike axes or with their parts exchanged. So this level and its shifts hold only if the defect can move from one to the other."], "above_the_valence_band_eV": {"HSE06": 4.25, "DD-r²SCAN": 4.58, "r²SCAN": 3.43}, "growth_of_its_distance_from_the_valence_band_meV_per_GPa": {"HSE06": 1, "DD-r²SCAN": 9, "r²SCAN": 9}, "growth_of_its_distance_from_the_conduction_band_meV_per_GPa": {"HSE06": -4, "DD-r²SCAN": -7, "r²SCAN": -8}}, {"transition": "(-1/-2)", "above_the_valence_band_eV": {"HSE06": 4.88, "DD-r²SCAN": 5.31, "r²SCAN": 4.1}, "growth_of_its_distance_from_the_valence_band_meV_per_GPa": {"HSE06": 6, "DD-r²SCAN": 10, "r²SCAN": 9}, "growth_of_its_distance_from_the_conduction_band_meV_per_GPa": {"HSE06": -10, "DD-r²SCAN": -8, "r²SCAN": -8}}], "agreement_of_the_methods": "Each of the defect's volumes and slopes has 3 methods. Of the 15 that aren't close to zero, they agree on every sign, and their range is a median 17% of the largest size. They agree on the order of the charges' volumes.", "series_in_HSE06": {"hydrostatic_pressure": {"volume_change_%": [-1.5, 0.0, 1.5], "pressure_GPa": [2.91, 0.0, -3.05], "band_gap_eV": [5.294, 5.296, 5.311], "charge_0": {"change_in_formation_energy_meV": [92, 0, -92], "mean_distance_from_Ca_to_its_6_nearest_O_Å": [2.266, 2.279, 2.292], "mean_distance_from_an_empty_site_of_O_to_its_neighbours_Å": [2.222, 2.237, 2.254]}, "charge_-1": {"change_in_formation_energy_meV": [105, 0, -88], "mean_distance_from_Ca_to_its_6_nearest_O_Å": [2.281, 2.293, 2.307], "mean_distance_from_an_empty_site_of_O_to_its_neighbours_Å": [2.141, 2.155, 2.172]}, "charge_-2": {"change_in_formation_energy_meV": [132, 0, -102], "mean_distance_from_Ca_to_its_6_nearest_O_Å": [2.304, 2.318, 2.332], "mean_distance_from_an_empty_site_of_O_to_its_neighbours_Å": [2.054, 2.063, 2.077]}, "(0/-1)_between_different_centres_above_the_valence_band_eV": [4.265, 4.252, 4.256], "(-1/-2)_above_the_valence_band_eV": [4.905, 4.878, 4.865]}, "biaxial_strain_on_(0 0 1)": {"strain_%": [-2.0, -1.0, 0.0, 1.0, 2.0], "stress_GPa": [-8.19, -4.09, 0.0, 3.97, 7.74], "volume_change_per_unit_strain": 1.05, "band_gap_eV": [5.553, 5.396, 5.296, 5.226, 5.17], "rise_of_the_valence_top_beyond_its_mean_slope_meV": [-42, -12, 0, -10, -36], "charge_0": {"change_in_formation_energy_meV": [135, 76, 0, -91, -195], "mean_distance_from_Ca_to_its_6_nearest_O_Å": [2.264, 2.27, 2.279, 2.287, 2.297], "mean_distance_from_an_empty_site_of_O_to_its_neighbours_Å": [2.209, 2.222, 2.237, 2.252, 2.267]}, "charge_-1": {"change_in_formation_energy_meV": [202, 103, 0, -100, -200], "mean_distance_from_Ca_to_its_6_nearest_O_Å": [2.282, 2.286, 2.293, 2.301, 2.309], "mean_distance_from_an_empty_site_of_O_to_its_neighbours_Å": [2.115, 2.134, 2.155, 2.176, 2.196]}, "charge_-2": {"change_in_formation_energy_meV": [341, 169, 0, -152, -290], "mean_distance_from_Ca_to_its_6_nearest_O_Å": [2.306, 2.311, 2.318, 2.326, 2.334], "mean_distance_from_an_empty_site_of_O_to_its_neighbours_Å": [2.02, 2.041, 2.063, 2.085, 2.106]}, "(0/-1)_between_different_centres_above_the_valence_band_eV": [4.32, 4.28, 4.252, 4.243, 4.247], "(-1/-2)_above_the_valence_band_eV": [5.017, 4.944, 4.878, 4.827, 4.789]}, "uniaxial_stress_along_[1 0 0]": {"strain_%": [-1.0, 0.0, 1.0], "stress_GPa": [-2.3, 0.0, 2.43], "volume_change_per_unit_strain": 0.47, "band_gap_eV": [5.296, 5.296, 5.285], "charge_0": {"change_in_formation_energy_meV": [31, 0, -37], "mean_distance_from_Ca_to_its_6_nearest_O_Å": [2.277, 2.279, 2.281], "mean_distance_from_an_empty_site_of_O_to_its_neighbours_Å": [2.234, 2.237, 2.241]}, "charge_-1": {"change_in_formation_energy_meV": [71, 0, -72], "mean_distance_from_Ca_to_its_6_nearest_O_Å": [2.291, 2.293, 2.296], "mean_distance_from_an_empty_site_of_O_to_its_neighbours_Å": [2.15, 2.155, 2.16]}, "charge_-2": {"change_in_formation_energy_meV": [98, 0, -99], "mean_distance_from_Ca_to_its_6_nearest_O_Å": [2.315, 2.318, 2.321], "mean_distance_from_an_empty_site_of_O_to_its_neighbours_Å": [2.061, 2.063, 2.067]}, "(0/-1)_between_different_centres_above_the_valence_band_eV": [4.292, 4.252, 4.217], "(-1/-2)_above_the_valence_band_eV": [4.906, 4.878, 4.851]}}, "run_times": ["HSE06 relaxation and search for lower states of the perfect supercell, in the DFT code (144 atoms): 37 s on one H200.", "HSE06 relaxation and search for lower states, in the DFT code, 3 runs (143 atoms): 31 to 43 s each on one H100.", "HSE06 relaxations and searches for lower states under strain of the perfect supercell, in the DFT code, 2 runs (144 atoms): 54 to 107 s each on one H100.", "HSE06 relaxations and searches for lower states under strain of the perfect supercell, in the DFT code (144 atoms): 51 s on one H200.", "HSE06 relaxations and searches for lower states under strain, in the DFT code, 3 runs (143 atoms): 178 to 282 s each on one H100.", "DD-r²SCAN relaxation and search for lower states of the perfect supercell, in the DFT code (144 atoms): 49 s on one H200.", "DD-r²SCAN relaxation and search for lower states, in the DFT code, 3 runs (143 atoms): 45 to 70 s each on one H100.", "r²SCAN relaxation and search for lower states of the perfect supercell, in the DFT code (144 atoms): 147 s on 8 vCPUs (AMD EPYC).", "r²SCAN relaxation and search for lower states, in the DFT code, 3 runs (143 atoms): 224 to 936 s each on 8 vCPUs (AMD EPYC 9755)."]}